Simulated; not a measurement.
{"formula": "FrVTe2", "space_group": "C2/c", "property": "Bader charges", "method": {"name": "r²SCAN+rVV10, with Bader's analysis of the density", "program": "our DFT code", "known_error": "In our tests on over 100 crystals, our DFT code's and VASP's mean charges of an element differed by 0.01 e in the median, and by about 0.3 e at most, in perchlorates, where our DFT code's match a calculation with all the electrons."}, "notes": ["A Bader charge is not an oxidation state: in a salt it's usually smaller, and in an alloy it also counts how the atoms share the space.", "Our own script averages the atoms' charges, and gives any maximum of the density on a bond between two like atoms of a non-metal or metalloid to those atoms.", "The values leave out spin–orbit coupling.", "The remaining notes are on the crystal's structure and ground state.", "Nearly all the compounds of Fr from which the hull is built are copies of like elements' compounds, so a missing competing phase is likelier than usual.", "r²SCAN+rVV10 can choose the wrong magnetic order, or give one to a crystal that really has none."], "caution": "The crystal's structure or ground state is in some doubt; see the notes after the results.", "values": {"mean_charges_e": {"Fr": 0.79, "V": 1.13, "Te": -0.96}, "mean_basin_volumes_Å3": {"Fr": 45.6, "V": 14.1, "Te": 51.4}}, "structure": {"cell": {"a": 8.114, "b": 13.666, "c": 6.408, "beta": 113.88}, "sites": [["Fr", "4e", 0, 0.1413, 0.25], ["V", "4e", 0, 0.4955, 0.25], ["Te", "8f", 0.1905, 0.3887, 0.0937]], "relaxed_in": "r²SCAN+rVV10", "starting_structure": "a guess, made by putting other elements into another crystal's structure, with its cell estimated from like compounds, by learned potentials and a fit to DFT's volumes"}, "ground_state": {"method": "r²SCAN+rVV10", "program": "our DFT code", "energy_above_hull_meV_per_atom": 47, "magnetic_order": "ferromagnetic", "kind_of_order_is_decided_in_this_method": false}, "notes_on_the_results": {"notes": ["The remaining notes are on the crystal's structure and ground state.", "The magnetic order is undecided, since the lowest states are too close to rank with confidence.", "The gap depends on the order: in r²SCAN+rVV10 and on the same k-points, another state, with opposed spins and no net moment, has a gap of 0.26 eV.", "Calculated moments can open a gap as narrow as this crystal's in one that is really a metal, as r²SCAN's do in TaSe₂, though a real gap may also be wider."]}, "run_times": {"this_property": ["Our DFT code, r²SCAN+rVV10 single point with Bader charges (8 atoms, 288 k-points, spin-polarised): 88 s on 16 vCPUs (Intel Xeon)."]}}